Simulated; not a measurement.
{"title": "Diffusion of Sn through NbC, as an interstitial", "series": ["Guests in NbC, between the sites", "Sn in conducting carbides, between the sites"], "method": "Plane-wave PAW DFT in our DFT code, in a neutral periodic cell of the ideal crystal, of fixed size, at 0 K, with no zero-point energy or spin–orbit coupling. The learned potentials PET-MAD-S 1.6 and PET-OMat-S 1.0 proposed starting structures, and give none of the values. r²SCAN relaxed them with quicker settings: a 2×2×2 k-mesh, a smearing of 0.2 eV, coarser grids, larger cores for a host's late metals, and plane waves that fade out around 390 eV. r²SCAN's energies are single points at those structures, on a 5×5×5 mesh (interpolated from a coarser one) with that cutoff at 390 eV and a search for lower electronic and magnetic states, and are extrapolated from a smearing of 0.1 eV to none. PBEsol, RPBE and optB86b-vdW gave single points on the coarse mesh, with spin only where r²SCAN has moments and with those structures stretched to each one's own lattice, and take r²SCAN's correction for the mesh.", "search": "As the barrier was high, each potential led a search of its own. In the one that is kept, the potential found 10 forms and tried 79 paths between them. Over both, r²SCAN made 44 relaxations, screened the saddles that could matter by single points, and made 19 climbing-image elastic bands, from bent starts. No saddle's vibrations were calculated. The search lets the guest push out a host atom that stays near, but adds no other defect to the ideal crystal. This is diffusion through the perfect lattice, while in a real film grain boundaries are often much faster.", "definitions": "The migration barrier is the highest saddle of the lowest path found on which the guest can travel without end, over the defect's lowest form. The highest saddle over the guest's own element is the solution energy plus the barrier. The guest comes from white (β) Sn. The host's formation energy takes its carbon from diamond. A relaxation volume is by how much the defect would swell a free crystal, and directions are on the conventional cell's three axes.", "known_errors": "Interstitials' barriers in compounds haven't been checked against measurements. In tests, a final mesh 1.6 times as dense moved 9 barriers by 0.01 eV on average (0.4% of their size, and 0.03 eV at most), and 21 vacancies' formation energies by 0.03 eV on average (1.4% of their size, and 0.13 eV at most). Cells of twice the size moved 14 barriers by 0.09 eV on average (3.0% of their size, and 0.39 eV at most), and 12 vacancies' formation energies by 0.07 eV on average (2.3% of their size, and 0.29 eV at most). VASP in our DFT code's place moved 7 barriers by 0.01 eV on average (0.3% of their size, and 0.02 eV at most), and 4 vacancies' formation energies by 0.01 eV on average (0.3% of their size, and 0.02 eV at most). The search can miss a lower path or form. Of 53 routes that a test searched again, twice as hard and with other potentials, 4 ended with a saddle or a resting form over 0.1 eV lower, and 2 with one that much higher, by up to 23% of the barrier. ", "host": {"name": "NbC", "structure": "rock salt", "space_group": "Fm-3m (225)", "r²SCAN lattice constants, Å": [4.482, 4.482, 4.482], "r²SCAN bulk modulus, GPa": 311, "supercell": "128 sites, at least 12.68 Å from their images", "formation energy, eV per atom": {"r²SCAN": -0.69, "PBEsol": -0.63, "RPBE": -0.61, "optB86b-vdW": -0.65}, "r²SCAN mean Bader charges, e": {"Nb": 1.85, "C": -1.85}, "r²SCAN chemical potentials, in eV from the pure elements'": {"Nb-rich (where C vacancies cost nothing)": {"Nb": -1.32, "C": -0.06}, "C-rich": {"Nb": -1.38, "C": 0.0}}}, "values": {"migration barrier, eV": {"r²SCAN": 3.74, "PBEsol": 4.1, "RPBE": 3.84, "optB86b-vdW": 3.97}, "solution energy, eV": {"r²SCAN": 11.35, "PBEsol": 11.22, "RPBE": 11.02, "optB86b-vdW": 11.18}, "highest saddle over the guest's own element, eV": {"r²SCAN": 15.1, "PBEsol": 15.32, "RPBE": 14.86, "optB86b-vdW": 15.15}, "directions": "That barrier is for travel in all three dimensions.", "with the guest never resting on a host atom's site": {"lowest such form over the lowest of all, eV": {"r²SCAN": 2.07, "PBEsol": 2.49, "RPBE": 2.34, "optB86b-vdW": 2.41}, "migration barrier from that form, eV": {"r²SCAN": 1.67, "PBEsol": 1.61, "RPBE": 1.5, "optB86b-vdW": 1.57}}, "agreement": "r²SCAN, PBEsol, RPBE and optB86b-vdW put the migration barrier from 3.74 to 4.10 eV, a spread of 10% of r²SCAN's value."}, "rates": {"about": "Each is log₁₀ of a rate in s⁻¹, as ν exp(−E/kT) with that functional's energy. ν is 3.6 THz, the frequency in a sine-shaped well of the limiting hop's r²SCAN height, length and mass. That leaves out the entropy and the number of equivalent hops, which can add two or more decades, and an error of 0.1 eV is 0.75 decades at 400 °C.", "one interstitial's passages over the highest saddle": {"100 °C": {"r²SCAN": -38.0, "PBEsol": -42.8, "RPBE": -39.3, "optB86b-vdW": -41.1}, "400 °C": {"r²SCAN": -15.5, "PBEsol": -18.1, "RPBE": -16.2, "optB86b-vdW": -17.2}, "800 °C": {"r²SCAN": -5.0, "PBEsol": -6.7, "RPBE": -5.5, "optB86b-vdW": -6.1}}}, "the lowest form, in r²SCAN": {"form": "The guest is on a site of C, 0.09 Å from its centre. An atom of C (2.1 Å from the guest) lies off the sites, 1.35 Å from an atom of C.", "guest's nearest atoms' distances, Å": {"C": [2.1], "Nb": [2.56, 2.56, 2.56, 2.56, 2.56, 2.57]}, "guest's Bader charge, e": -0.16, "guest's Bader volume, Å³": 16.8, "guest's moment, μB": 0.0, "relaxation volume, Å³": 28.9, "atoms around the guest (x y z from it, Å)": "C 0.46 -1.45 -1.45; Nb -0.08 2.56 0.08; Nb 2.55 0.13 0.13; Nb -0.08 0.08 2.56; Nb -0.13 0.29 -2.54; Nb -0.13 -2.54 0.29; Nb -2.56 0.07 0.07; C 2.27 0.13 -2.21; C 2.27 -2.21 0.13; C -2.30 -2.21 0.07; C -2.30 0.07 -2.21; C 2.21 2.32 0.06; C 2.21 0.06 2.32; C -0.06 2.37 -2.22; C -0.06 -2.22 2.37; C -0.18 -2.29 -2.29; C -0.05 2.30 2.30; C -2.30 2.31 0.06; C -2.30 0.05 2.31"}, "the highest saddle, in r²SCAN": {"on a hop in which": "the guest moves 2.24 Å", "guest's nearest atoms' distances, Å": {"C": [1.99, 1.99, 2.42, 2.43], "Nb": [2.34, 2.48]}, "guest's Bader charge, e": 1.11, "guest's Bader volume, Å³": 12.1, "guest's moment, μB": 0.0, "relaxation volume, Å³": 31.0, "atoms around the guest (x y z from it, Å)": "C -1.73 0.01 0.98; C 0.98 0.01 -1.73; Nb 1.65 -0.01 1.65; C 0.88 -2.08 0.88; C 0.88 2.08 0.88; Nb -1.76 0.02 -1.76; Nb 0.88 -2.32 -1.51; Nb -1.51 -2.32 0.88; Nb -1.51 2.33 0.87; Nb 0.87 2.33 -1.51; C -1.43 -2.19 -1.43; C -1.43 2.22 -1.43; C 3.40 0.01 0.74; C 0.74 0.01 3.40"}, "path": {"about": "Energies here are r²SCAN's with the quicker settings, over form A, which is the lowest with the final ones. These hops can be repeated without end, and each round advances the guest by 1.58 Å along [0 1 1] on average.", "forms": {"A": {"energy, eV": 0.0, "form": "The guest is on a site of C, 0.09 Å from its centre. An atom of C (2.1 Å from the guest) lies off the sites, 1.35 Å from an atom of C."}, "B": {"energy, eV": 2.08, "form": "The guest lies off the sites, 1.94 Å from the nearest."}}, "hops": [{"from": "B", "to": "B", "in which": "the guest moves 2.24 Å", "top, eV": 3.67}]}, "notes_on_the_results": {"doubts": ["In PBEsol and RPBE, unlike r²SCAN, this ideal crystal would gain by forming vacancies or its elements at any chemical potentials, so they have no values at the limits. In PBEsol that may come only from a slight distortion of the perfect supercell."]}, "run_times": ["r²SCAN relaxation of the perfect supercell, in our DFT code (128 atoms): 99 s on 16 vCPUs (AMD EPYC).", "r²SCAN single points at the full cutoff, on the fine mesh with a search for lower electronic states, and on the coarse mesh, in our DFT code (128 atoms): 658 s on 16 vCPUs (AMD EPYC).", "single points in PBEsol, RPBE, optB86b-vdW, in our DFT code (128 atoms): 96 s on 8 vCPUs (AMD EPYC).", "relaxations of a reference crystal or molecule in each functional, in our DFT code, 8 runs (1 to 8 atoms): 4 to 49 s each on 8 vCPUs (AMD EPYC).", "a search for forms and paths with the learned potential PET-OMat-S 1.0, which only proposes structures (129 atoms): 999 s on 8 vCPUs (Intel Xeon).", "a stretch of the search for the lowest path, which is many r²SCAN relaxations and elastic bands, in our DFT code, 2 runs (129 atoms): 299 to 317 s each on one H100.", "a search for forms and paths with the learned potential PET-MAD-S 1.6, which only proposes structures (129 atoms): 9,712 s on 8 vCPUs (AMD EPYC).", "r²SCAN single points at the full cutoff, on the fine mesh with a search for lower electronic states, and on the coarse mesh, in our DFT code, 5 runs (129 atoms): 24 to 34 s each on one H100.", "single points in PBEsol, RPBE, optB86b-vdW, in our DFT code (129 atoms): 39 s on one H100."]}